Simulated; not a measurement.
{"series": "Pairs of Zn on a site of Ga with a defect on a site of In in In0.5Ga0.5As ordered in (001) planes, at the charge 0", "what_changes": "the partner", "about": "These values are gathered from the members' own records, and the series may have further members that aren't given here. A pair of members is compared in the methods that have both. The methods disagree on it if two put it in opposite orders, each by more than any stated margin, and it's otherwise too close to tell if one is within that margin. Signs are counted likewise. A percentage is null where the mean size is within the margin. Agreement between methods doesn't show that they're right.", "quantities": [{"quantity": "the relaxation volume, in Å³", "methods_and_checks": ["Plane-wave PAW DFT, from supercells' stresses, with each method on its own lattice. Against measurements, and as a share of their mean size, HSE06 missed the volumes of 12 dopants in Si, Ge, GaAs and diamond by 20% on average, the pressure shifts of 16 levels in Si, Ge, GaAs and InP by 19%, and the traceless dipoles of 6 defects in Si and diamond by 26%, with every clear sign right. Most of those levels' shifts are largely the band's own. No other host was checked, and so no oxide or nitride."], "members": [{"member": "Si on a site of In", "HSE06": -15.7, "DD-r²SCAN": -15.7, "r²SCAN": -16.1}, {"member": "Sn on a site of In", "HSE06": 0.4, "DD-r²SCAN": 0.2, "r²SCAN": 0.0}], "agreement": {"margin": 0.7, "all methods": {"on_each_member's_sign": {"agree": 1, "disagree": 0, "too_close_to_tell": 1}, "on_each_pair's_order": {"agree": 1, "disagree": 0}}, "DD-r²SCAN against HSE06": {"on_each_member's_sign": {"agree": 1, "disagree": 0, "too_close_to_tell": 1}, "on_each_pair's_order": {"agree": 1, "disagree": 0}, "mean_difference": -0.1, "mean_absolute_difference_as_percent_of_the_mean_size": 1.2, "mean_absolute_difference_in_changes_between_members_as_percent_of_their_mean_size": 1.2}, "r²SCAN against HSE06": {"on_each_member's_sign": {"agree": 1, "disagree": 0, "too_close_to_tell": 1}, "on_each_pair's_order": {"agree": 1, "disagree": 0}, "mean_difference": -0.4, "mean_absolute_difference_as_percent_of_the_mean_size": 5.0, "mean_absolute_difference_in_changes_between_members_as_percent_of_their_mean_size": 0.0}}}]}